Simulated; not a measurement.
{"property": "structure and energy of a dislocation's core", "host": "AlSb", "host_structure": "zinc-blende", "dislocation": "perfect screw dislocation", "burgers_vector": "1/2⟨110⟩, 4.37 Å long", "line": "⟨110⟩", "form": "shuffle set, in the middle of a six-membered ring (rings as seen along the line)", "series": "The perfect screw dislocation by host and by form, and the dislocations of AlSb.", "cell": "A periodic cell of 288 atoms, 8.7 Å long along the line, has two straight dislocations of opposite sign. Each lies 21 Å from the nearest other, and the cell was strained to cancel its mean stress, except along the line. They were begun undissociated, and the cell is too small for widely split partials.", "method": "Plane-wave PAW DFT, at 0 K, with no vibrations or spin–orbit coupling. Every run has a cutoff of 330 eV (the middle of its fade, and below the program's default for many elements), with the DFT code's larger frozen core for Sb, and Gaussian smearing of 0.01 eV. r²SCAN relaxed the structures, at its own lattice. The values in HSE06 and a dielectric-dependent r²SCAN hybrid (9.7% exact exchange, which is 1/ε∞ in r²SCAN) are single points on those. Each supercell's energy follows the DFT code's search for lower electronic states, magnetic ones included. Forces are under 0.005 eV/Å on a 1×1×2 k-mesh that is shifted by a quarter step. The final energies and bands are on Γ-centred meshes, of 1×1×6 in r²SCAN, and 1×1×4 in HSE06 and the dielectric-dependent r²SCAN hybrid.", "search": "Classical potentials, fitted to other crystals of this sort or to this one, relaxed 7580 starts from elasticity, some after heating. DFT relaxed 2 of their low or well-known forms. It also relaxed 3 from further searches in this crystal or its relatives, by DFT or with a potential's help. The learned potential PET-MAD then relaxed 320 random leaps from the lowest, and DFT relaxed 1 of its other forms. Only neutral, stoichiometric cells of this period were tried.", "definition": "Energies are for each Å of one dislocation, as the mean of the two. The excess is over the same atoms in the perfect crystal, and depends on this cell. The core's energy is that less the array's anisotropic elastic energy, such that a lone dipole of width d along x has 2 E_core + 2 K ln(d/b). So it depends on the choice of b as the core's radius. The excess volume is the cell's over the crystal's for the same atoms, at the crystal's length along the line. Forms are compared by the core's energy, with r²SCAN's elastic energies in every method.", "known_errors": "This kind of calculation missed its check against measurements. Only 4 of 11 HSE06 level depths were within a factor of 1.5 (median error 61%), and those of partials in CdTe, ZnSe and GaN, which charge each other in these cells, were 680–850% too deep. r²SCAN matched 9 of 11 imaged forms, no better than guessing, missing AlN's edge and GaN's mixed core. Two spacings in CdTe were 1% and 11% too wide. Energies and bond lengths are unchecked. For the lowest forms of 12 partials and Lomer dislocations, a cell with 1.8 times the atoms changed the core's energy by 0.005 eV/Å (2%) on average, and the array's HSE06 gap by 0.05 eV (5%). Split and metallic cores can change several times as much. In 19 random cases, twice as many leaps from another seed found a lower form twice, by up to 0.015 eV/Å (4%), and once missed the first search's, by 0.07 eV/Å (12%). In 58 tests of r²SCAN, PBEsol and RPBE on small cells, these settings gave forces within 0.5% of those at 600 eV with the default cores.", "doubts": ["Some of these results are doubtful; see the notes after them."], "excess_energy_eV_per_ang": {"r²SCAN": 0.685, "HSE06": 0.69, "dielectric-dependent r²SCAN hybrid": 0.709}, "in_r²SCAN": {"core_energy_eV_per_ang": 0.372, "elastic_energy_eV_per_ang": 0.313, "prefactor_K_eV_per_ang": 0.29, "excess_volume_ang3_per_ang": 0.4, "crystal": {"lattice_ang": {"a": 6.18}, "stiffness_GPa": {"C11": 86, "C12": 40, "C44": 41}}}, "forms": {"energy_over_r²SCAN's_lowest_form_eV_per_ang": {"a bonding from a further search, split or spread over 9 Å": {"r²SCAN": 0.0, "HSE06": 0.0, "dielectric-dependent r²SCAN hybrid": 0.0}}}, "Kohn_Sham_levels": {"about": "In eV above the perfect crystal's valence edge, as the potential at the atoms farthest from the cores places it, and at the mesh's k-points. Each lowest_empty_level includes any fall that r²SCAN finds on a mesh with 3×3 points across the line, which catches valleys away from Γ. They include the shifts from the array's strain. Where has_gap is false, bands overlap or are partly filled. bands has up to four filled and four empty ones that reach into the gap (in a magnetic cell each is one spin's), each as its lowest and highest level, its filling, and at its end nearest mid-gap its shares within 2.3 bonds of each core (where an even spread gives 0.13).", "r²SCAN": {"crystal's_gap": 1.52, "highest_filled_level": 0.22, "lowest_empty_level": 1.06, "has_gap": true}, "HSE06": {"crystal's_gap": 1.79, "highest_filled_level": 0.23, "lowest_empty_level": 1.32, "has_gap": true, "bands": [[-0.26, 0.06, 1.0, 0.2, 0.2], [-0.26, 0.1, 1.0, 0.13, 0.13], [-0.16, 0.12, 1.0, 0.16, 0.16], [-0.16, 0.23, 1.0, 0.15, 0.15], [1.33, 1.87, 0.0, 0.4, 0.35], [1.36, 1.87, 0.0, 0.37, 0.4], [1.39, 1.88, 0.0, 0.06, 0.65], [1.39, 1.88, 0.0, 0.63, 0.06]]}, "dielectric-dependent r²SCAN hybrid": {"crystal's_gap": 1.92, "highest_filled_level": 0.23, "lowest_empty_level": 1.45, "has_gap": true}}, "structure_in_r²SCAN": {"about": "z is along the line, and y normal to {111}. The atoms nearest to a core are given as element, x, y and z in Å from its middle, and Löwdin charge in e (less the cell's mean). Atoms count as bonded within 1.2 times the crystal's bond, and like ones that share no unlike neighbour within 1.22 times their covalent radii's sum and 1.4 bonds (1.5 if both lack a neighbour).", "cell_ang": [[23.06, -21.37, 2.19], [22.47, 21.37, -2.19], [0.0, 0.0, 8.74]], "one of the two cores": {"period_ang": 4.37, "in_8.74_ang_of_line": {"rings_of_3_4_5_or_7_atoms": {}, "atoms_without_their_four_usual_neighbours": {}}, "shortest_and_longest_bonds_ang": {"Al–Sb": [2.61, 2.88]}, "least_and_greatest_bond_angle_deg": [90, 131], "least_and_greatest_Voronoi_volume_percent_over_the_crystal's": [-2.3, 1.0], "atoms": ["Al 1.59 -1.06 1.76 0.09", "Al 1.59 -1.06 6.13 0.09", "Sb -0.81 -1.89 5.03 -0.09", "Sb -0.81 -1.89 0.66 -0.09", "Sb 1.52 1.48 7.24 -0.09", "Sb 1.52 1.48 2.87 -0.09", "Al -2.19 -0.96 7.04 0.08", "Al -2.19 -0.96 2.67 0.08", "Al 0.18 2.46 0.86 0.08", "Al 0.18 2.46 5.23 0.08", "Sb -2.27 1.62 6.12 -0.11", "Sb -2.27 1.62 1.75 -0.11", "Sb 2.93 -2.00 3.94 -0.05", "Sb 2.93 -2.00 8.31 -0.05", "Al -3.57 2.54 3.93 0.08", "Al -3.57 2.54 8.30 0.08", "Al -0.81 -4.57 0.92 0.07", "Al -0.81 -4.57 5.29 0.07", "Al 4.03 2.41 2.63 0.07", "Al 4.03 2.41 7.00 0.07", "Sb -4.69 -1.90 6.94 -0.05", "Sb -4.69 -1.90 2.57 -0.05"]}}, "notes_on_the_results": {"doubts": ["The lowest form here is split into two 30° partials, side by side. "]}, "run_times": ["r²SCAN relaxations of a clean dipole's atoms and cell, in the DFT code, 4 runs (288 atoms): 489 to 1,609 s each on 16 vCPUs (AMD EPYC, Intel Xeon).", "r²SCAN band edges of a clean dipole, in the DFT code, 2 runs (288 atoms): 44 to 62 s each on 16 vCPUs (AMD EPYC).", "r²SCAN band edges of a clean dipole, in the DFT code (288 atoms): 24 s on one H200.", "r²SCAN single point of a clean dipole, with a search for lower electronic states, in the DFT code (288 atoms): 20 s on one H200.", "HSE06 single point of a clean dipole, with a search for lower electronic states, in the DFT code (288 atoms): 36 s on one H100.", "dielectric-dependent r²SCAN hybrid single point of a clean dipole, with a search for lower electronic states, in the DFT code (288 atoms): 44 s on one H200.", "a search for other forms of the cores, with the learned potential PET-MAD, 2 runs (288 atoms): 270 to 401 s each on 16 vCPUs (Intel Xeon).", "r²SCAN single point of the perfect supercell, with a search for lower electronic states, in the DFT code (288 atoms): 20 s on one H200.", "HSE06 single point of the perfect supercell, with a search for lower electronic states, in the DFT code (288 atoms): 28 s on one H200.", "dielectric-dependent r²SCAN hybrid single point of the perfect supercell, with a search for lower electronic states, in the DFT code (288 atoms): 38 s on one H200."]}